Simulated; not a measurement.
{"material": "P2₁/c Sr₂B₂O₅(101) on P4₂/nmc HfO₂(100)", "family": "junctions of semiconductors and insulators", "design": {"substrate": "HfO2 P4_2/nmc", "film": "Sr2B2O5", "fit": 1}, "method": "One abrupt interface between two stoichiometric slabs in vacuum, at 0 K, with the film strained to the substrate. Indices are on the axes of each space group's standard setting. Each crystal was relaxed beforehand in r²SCAN+rVV10 in VASP. The learned potential PET-MAD ranked its faces and endings, and with D3 chose the arrangement, and but for magnetic metals and some other magnets set the film's thinning and inner displacements and each slab's far face, which DFT holds as they are. r²SCAN+rVV10 in our DFT code (PAW, 480 eV, dipole correction) relaxed up to 6 Å on each side of the interface, and the same atoms of each slab alone, for up to three pairs of endings. The values are those of the pair with the highest work of separation less the cost of its two cuts, which is the potential's less what the bare slabs gain in DFT. Band edges are those of the unstrained bulk crystals in HSE06, plus any spin–orbit shift from r²SCAN in VASP, lined up by the atoms' potentials in each slab's middle, and followed to the interface along any field there.", "check_against_measurements": {"summary": "The valence offsets were compared with published measurements on 103 pairs, whatever face was measured, and the conduction offsets on 40, many of them derived from measured gaps. They were 0.91 and 0.93 eV off (root mean square). Half of the valence offsets were within 0.38 eV, but 19 missed by over 1 eV, and the worst by 3.9 eV. Sorted afterwards, those with a face that is said to be made neutral by a partly filled plane, or with a warning of a field, did no better than predicting no change, and those with a gap of over 6 eV were about 1.2 eV off. The work and the dipole are unchecked. About a fifth of the library was added after this comparison: most of its magnets, ordered alloys and semimetals, every crystal of over 24 atoms, and those with Pr, Nd or a noble gas.", "properties": {"valence offset": {"bar": "missed, with a mean error in a change of 0.92 eV, against a bar of 0.35 and 1.76 for predicting no change", "least_change_taken_as_resolved": "0.95 eV"}, "conduction offset": {"bar": "missed, with a mean error in a change of 0.70 eV, against a bar of 0.35 and 1.42 for predicting no change", "least_change_taken_as_resolved": "0.95 eV"}}}, "warnings": ["Only those faces of Sr₂B₂O₅ that have small cells were tried, so it may have one of lower energy.", "Nothing tests how far the two crystals would react in time, or whether this interface could be grown. Other faces, endings or oxygen contents can give very different values."], "caution": "Some of these results are doubtful; see the notes after them.", "substrate": {"formula": "HfO2", "space_group": "P4_2/nmc", "lattice_lengths_A": [3.564, 3.564, 5.152], "face": "(100)", "cells_in_the_ending": 1, "outer_planes_before_relaxing": "HfO₂, HfO₂ at 1.8 Å", "on_the_relaxed_bare_face": "each element's outermost atom lies at a depth of 0.0 Å for O and 0.3 Å for Hf", "hse06_gap_eV": 6.3, "r2scan_rvv10_gap_without_spin_orbit_coupling_eV": 5.16, "spin_orbit_coupling_included": true, "bare_ionisation_energy_eV": 7.19, "bare_electron_affinity_eV": 0.88}, "film": {"formula": "Sr2B2O5", "space_group": "P2_1/c", "lattice_lengths_A": [7.723, 5.335, 11.824], "face": "(101)", "cells_in_the_ending": 1, "outer_planes_before_relaxing": "Sr₂, B₄O₇ at 1.4 Å, O₃ at 1.7 Å, Sr₂ at 2.9 Å (the cut goes through a plane of Sr₃, and leaves it partly filled, with Sr₂)", "on_the_relaxed_bare_face": "each element's outermost atom lies at a depth of 0.0 Å for Sr, 0.7 Å for O and 1.1 Å for B", "note": "The lattice lengths are the unstrained crystal's, and the bare levels the strained film's.", "hse06_gap_eV": 6.17, "r2scan_rvv10_gap_without_spin_orbit_coupling_eV": 4.93, "spin_orbit_coupling_included": true, "bare_ionisation_energy_eV": 4.1, "bare_electron_affinity_eV": -2.07}, "fit": "1 cell of Sr₂B₂O₅(101) on 4 of HfO₂(100), with [010] along [001], in 73.5 Å² and 240 atoms; the film is strained by −1.7% and −3.4% in the plane and +2.9% along its normal", "values": {"valence_offset_eV": -1.02, "conduction_offset_eV": -1.15, "work_of_separation_J_per_m2": 1.68, "shortest_distance_across_A": 2.17, "interface_dipole_eV": -4.11, "alignment": "staggered (type II), with the lower conduction edge in Sr₂B₂O₅ and the higher valence edge in HfO₂"}, "standard_errors": {}, "definitions": {"valence_offset_eV": "The film's valence edge less the substrate's.", "conduction_offset_eV": "The film's conduction edge less the substrate's.", "work_of_separation_J_per_m2": "The energy to part the interface into two relaxed slabs, with the film still strained.", "shortest_distance_across_A": "The shortest distance between an atom of the substrate and one of the film.", "interface_dipole_eV": "How far joining raises the film's levels against the substrate's, from where a common vacuum level puts them."}, "search": ["the learned potential PET-MAD, with D3's dispersion, relaxed 32 placings, and has a work of separation of 1.75 J/m² for this one", "HfO₂ ends, before relaxing and in one cell of its face, in HfO₂, HfO₂ at 1.8 Å", "Sr₂B₂O₅ ends, before relaxing and in one cell of its face, in Sr₂, B₄O₇ at 1.4 Å, O₃ at 1.7 Å, Sr₂ at 2.9 Å (the cut goes through a plane of Sr₃, and leaves it partly filled, with Sr₂)"], "other_endings": [], "bonding": "shortest distance across 2.17 Å (O–Hf, the film's atom first); contacts within 1.17 times their covalent radii and 0.7 Å of both atoms' shortest: O–Hf 5.4 per nm² at 2.17–2.29 Å, Sr–O 5.4 per nm² at 2.27–2.40 Å", "structure": {"cell_A": [[0.0, 5.152, 0.0], [-14.257, 0.0, 0.0], [0.0, 0.0, 51.84]], "symbols": "Hf O O Hf O O Hf O O Hf O O Hf O O Hf O O Hf O O Hf O O Hf O O Hf O O Hf O O Hf O O Hf O O Hf O O Hf O O Hf O O Hf O O Hf O O Hf O O Hf O O Hf O O Hf O O Hf O O Hf O O Hf O O Hf O O Hf O O Hf O O Hf O O Hf O O Hf O O Hf O O Hf O O Hf O O Hf O O Hf O O Hf O O Hf O O Hf O O Hf O O Hf O O Hf O O Hf O O Hf O O Sr Sr O O O B O B O B O O B O O O Sr Sr Sr Sr O O O B O O B B O O B O O O Sr Sr Sr Sr O O O B O O B B O O B O O O Sr Sr Sr Sr O O O B O B O B O O B O O O Sr Sr Sr Sr O O O B O O B B O O B O O O Sr Sr Sr Sr O O O B O O B B O O B O O O Sr Sr", "substrate_atoms": 132, "positions_from_the_learned_potential_A": [[-10.69, 2.05, 7.15], [-8.91, 0.91, 6.81], [-8.91, 3.34, 6.88], [-8.91, 4.68, 8.42], [-10.69, 0.69, 8.66], [-10.69, 3.31, 8.71], [-10.69, 2.52, 10.64], [-8.91, 1.57, 10.63], [-8.91, 4.14, 10.48], [-8.91, 0.0, 12.32], [-10.69, 1.04, 12.32], [-10.69, 3.61, 12.32], [-10.69, 2.58, 14.1], [-8.91, 1.54, 14.1], [-8.91, 4.11, 14.1], [-8.91, 0.0, 15.88], [-10.69, 1.04, 15.88], [-10.69, 3.61, 15.88], [-10.69, 2.58, 17.66], [-8.91, 1.54, 17.66], [-8.91, 4.11, 17.66], [-8.91, 0.0, 19.45], [-10.69, 1.04, 19.45], [-10.69, 3.61, 19.45], [-10.67, 2.56, 21.17], [-8.91, 1.6, 21.14], [-8.93, 4.19, 21.24], [-8.91, 4.95, 23.24], [-10.7, 0.94, 23.05], [-10.65, 3.53, 23.0], [-10.62, 2.33, 24.67], [-8.94, 1.19, 24.91], [-8.92, 3.68, 24.84], [-7.13, 2.05, 7.15], [-5.35, 0.91, 6.81], [-5.35, 3.34, 6.88], [-5.35, 4.68, 8.42], [-7.13, 0.69, 8.66], [-7.13, 3.31, 8.71], [-7.13, 2.52, 10.64], [-5.35, 1.57, 10.63], [-5.35, 4.14, 10.48], [-5.35, 0.0, 12.32], [-7.13, 1.04, 12.32], [-7.13, 3.61, 12.32], [-7.13, 2.58, 14.1], [-5.35, 1.54, 14.1], [-5.35, 4.11, 14.1], [-5.35, 0.0, 15.88], [-7.13, 1.04, 15.88], [-7.13, 3.61, 15.88], [-7.13, 2.58, 17.66], [-5.35, 1.54, 17.66], [-5.35, 4.11, 17.66], [-5.35, 0.0, 19.45], [-7.13, 1.04, 19.45], [-7.13, 3.61, 19.45], [-7.13, 2.56, 21.19], [-5.34, 1.54, 21.26], [-5.32, 4.13, 21.24], [-5.38, 5.04, 23.15], [-7.18, 0.99, 23.08], [-7.17, 3.58, 22.96], [-7.19, 2.45, 24.69], [-5.29, 1.43, 24.66], [-5.64, 3.96, 24.88], [-3.56, 2.05, 7.15], [-1.78, 0.91, 6.81], [-1.78, 3.34, 6.88], [-1.78, 4.68, 8.42], [-3.56, 0.69, 8.66], [-3.57, 3.31, 8.71], [-3.56, 2.52, 10.64], [-1.78, 1.57, 10.63], [-1.78, 4.14, 10.48], [-1.78, 0.0, 12.32], [-3.56, 1.04, 12.32], [-3.56, 3.61, 12.32], [-3.56, 2.58, 14.1], [-1.78, 1.54, 14.1], [-1.78, 4.11, 14.1], [-1.78, 0.0, 15.88], [-3.56, 1.04, 15.88], [-3.56, 3.61, 15.88], [-3.56, 2.58, 17.66], [-1.78, 1.54, 17.66], [-1.78, 4.11, 17.66], [-1.78, 0.0, 19.45], [-3.56, 1.04, 19.45], [-3.56, 3.61, 19.45], [-3.56, 2.57, 21.2], [-1.78, 1.61, 21.1], [-1.81, 4.17, 21.27], [-1.75, 4.86, 23.26], [-3.46, 0.89, 23.04], [-3.59, 3.52, 23.09], [-3.35, 2.25, 24.67], [-1.69, 1.1, 24.89], [-1.74, 3.61, 24.89], [-0.0, 2.05, 7.15], [-12.48, 0.91, 6.81], [-12.48, 3.34, 6.88], [-12.47, 4.68, 8.42], [-14.26, 0.69, 8.66], [-0.0, 3.31, 8.71], [-14.25, 2.52, 10.64], [-12.47, 1.57, 10.63], [-12.48, 4.14, 10.48], [-12.47, 0.0, 12.32], [0.0, 1.04, 12.32], [0.0, 3.61, 12.32], [0.0, 2.58, 14.1], [-12.47, 1.54, 14.1], [-12.47, 4.11, 14.1], [-12.47, 0.0, 15.88], [0.0, 1.04, 15.88], [0.0, 3.61, 15.88], [0.0, 2.58, 17.66], [-12.47, 1.54, 17.66], [-12.47, 4.11, 17.66], [-12.47, 0.0, 19.45], [0.0, 1.04, 19.45], [0.0, 3.61, 19.45], [-14.25, 2.53, 21.17], [-12.46, 1.54, 21.2], [-12.49, 4.12, 21.24], [-12.46, 4.96, 23.12], [-14.24, 0.89, 23.04], [-0.04, 3.47, 23.02], [-14.24, 2.29, 24.69], [-12.47, 1.12, 24.93], [-12.47, 3.62, 24.67], [-1.08, 1.56, 45.03], [-8.08, 3.18, 44.92], [-6.38, 4.73, 44.29], [-2.96, 0.39, 44.28], [-13.84, 0.06, 44.09], [-3.13, 4.26, 43.95], [-11.57, 0.45, 43.62], [-5.71, 3.74, 43.67], [-9.43, 4.77, 44.02], [-10.22, 0.7, 43.83], [-6.34, 2.57, 43.33], [-4.35, 3.82, 43.34], [-12.88, 0.97, 43.78], [-2.17, 3.3, 43.99], [-13.16, 2.29, 43.62], [-9.66, 1.93, 43.68], [-7.67, 0.73, 42.41], [-0.44, 3.8, 42.28], [-11.17, 3.4, 42.35], [-3.89, 1.6, 42.24], [-1.78, 0.19, 40.97], [-12.88, 4.74, 40.9], [-9.38, 4.23, 40.85], [-12.89, 0.93, 40.73], [-7.09, 4.28, 40.57], [-5.0, 0.07, 40.74], [-1.27, 1.41, 40.75], [-5.68, 4.06, 40.6], [-2.03, 2.53, 40.75], [-14.13, 1.67, 40.63], [-8.28, 3.49, 40.61], [-11.81, 1.73, 40.56], [-8.2, 2.15, 40.46], [-5.09, 2.89, 40.36], [-3.14, 4.14, 39.3], [-9.94, 0.91, 39.16], [-6.3, 1.32, 39.0], [-13.09, 3.25, 38.87], [-11.14, 4.53, 37.71], [-8.07, 0.1, 37.68], [-4.45, 0.6, 37.56], [-7.98, 3.92, 37.52], [-2.14, 0.54, 37.5], [-0.01, 4.78, 37.49], [-10.56, 3.34, 37.49], [-0.74, 0.76, 37.44], [-11.27, 2.2, 37.43], [-9.16, 3.12, 37.44], [-3.33, 1.34, 37.41], [-6.85, 3.18, 37.38], [-3.27, 2.67, 37.25], [-0.19, 1.96, 37.21], [-12.46, 0.66, 36.06], [-5.01, 3.89, 35.92], [-1.38, 3.5, 35.78], [-8.19, 1.57, 35.64], [-6.2, 0.28, 34.48], [-3.12, 4.72, 34.45], [-13.8, 4.2, 34.31], [-3.06, 0.9, 34.29], [-11.49, 4.26, 34.25], [-5.65, 1.47, 34.25], [-9.38, 0.03, 34.27], [-10.09, 4.04, 34.21], [-6.39, 2.61, 34.2], [-4.25, 1.69, 34.19], [-12.67, 3.46, 34.17], [-1.94, 1.64, 34.14], [-12.59, 2.13, 34.01], [-9.51, 2.86, 33.98], [-7.55, 4.14, 32.83], [-0.09, 0.91, 32.69], [-10.71, 1.32, 32.53], [-3.25, 3.25, 32.4], [-1.3, 4.48, 31.3], [-12.44, 0.09, 31.17], [-8.8, 0.61, 31.18], [-12.37, 3.9, 30.95], [-6.49, 0.64, 31.11], [-4.39, 4.81, 30.99], [-0.7, 3.3, 31.08], [-5.09, 0.81, 30.92], [-1.37, 2.13, 30.94], [-13.55, 3.1, 31.11], [-7.71, 1.39, 30.97], [-11.31, 3.17, 30.54], [-7.7, 2.72, 30.74], [-4.52, 1.97, 30.55], [-2.43, 0.53, 29.47], [-9.39, 4.23, 29.36], [-5.86, 3.57, 29.4], [-13.06, 1.5, 29.28], [-10.98, 0.69, 28.26], [-7.34, 0.22, 28.24], [-3.85, 4.18, 28.08], [-7.76, 1.41, 27.72], [-1.84, 2.95, 28.14], [-0.15, 4.65, 28.29], [-10.3, 1.72, 27.69], [-0.6, 3.49, 27.72], [-10.86, 2.61, 26.83], [-8.99, 1.96, 28.15], [-3.14, 3.13, 27.62], [-6.97, 2.17, 26.89], [-3.65, 2.18, 26.79], [-14.06, 2.72, 26.91], [-12.41, 4.63, 26.71], [-5.36, 0.26, 26.67]], "relaxed_positions_A": [[-10.69, 2.05, 7.15], [-8.91, 0.91, 6.81], [-8.91, 3.34, 6.88], [-8.91, 4.68, 8.42], [-10.69, 0.69, 8.66], [-10.69, 3.31, 8.71], [-10.69, 2.52, 10.64], [-8.91, 1.57, 10.63], [-8.91, 4.14, 10.48], [-8.91, 0.0, 12.32], [-10.69, 1.04, 12.32], [-10.69, 3.61, 12.32], [-10.69, 2.58, 14.1], [-8.91, 1.54, 14.1], [-8.91, 4.11, 14.1], [-8.91, 0.0, 15.88], [-10.69, 1.04, 15.88], [-10.69, 3.61, 15.88], [-10.69, 2.58, 17.66], [-8.91, 1.54, 17.66], [-8.91, 4.11, 17.66], [-8.91, 0.0, 19.45], [-10.69, 1.04, 19.45], [-10.69, 3.61, 19.45], [-10.67, 2.55, 21.17], [-8.91, 1.58, 21.16], [-8.92, 4.17, 21.24], [-8.91, 4.94, 23.23], [-10.69, 0.93, 23.06], [-10.64, 3.52, 23.0], [-10.63, 2.33, 24.65], [-8.93, 1.18, 24.93], [-8.92, 3.68, 24.85], [-7.13, 2.05, 7.15], [-5.35, 0.91, 6.81], [-5.35, 3.34, 6.88], [-5.35, 4.68, 8.42], [-7.13, 0.69, 8.66], [-7.13, 3.31, 8.71], [-7.13, 2.52, 10.64], [-5.35, 1.57, 10.63], [-5.35, 4.14, 10.48], [-5.35, 0.0, 12.32], [-7.13, 1.04, 12.32], [-7.13, 3.61, 12.32], [-7.13, 2.58, 14.1], [-5.35, 1.54, 14.1], [-5.35, 4.11, 14.1], [-5.35, 0.0, 15.88], [-7.13, 1.04, 15.88], [-7.13, 3.61, 15.88], [-7.13, 2.58, 17.66], [-5.35, 1.54, 17.66], [-5.35, 4.11, 17.66], [-5.35, 0.0, 19.45], [-7.13, 1.04, 19.45], [-7.13, 3.61, 19.45], [-7.13, 2.55, 21.18], [-5.35, 1.53, 21.27], [-5.32, 4.12, 21.24], [-5.38, 5.03, 23.13], [-7.19, 0.99, 23.08], [-7.16, 3.58, 22.97], [-7.19, 2.44, 24.67], [-5.29, 1.42, 24.65], [-5.6, 3.94, 24.87], [-3.56, 2.05, 7.15], [-1.78, 0.91, 6.81], [-1.78, 3.34, 6.88], [-1.78, 4.68, 8.42], [-3.56, 0.69, 8.66], [-3.57, 3.31, 8.71], [-3.56, 2.52, 10.64], [-1.78, 1.57, 10.63], [-1.78, 4.14, 10.48], [-1.78, 0.0, 12.32], [-3.56, 1.04, 12.32], [-3.56, 3.61, 12.32], [-3.56, 2.58, 14.1], [-1.78, 1.54, 14.1], [-1.78, 4.11, 14.1], [-1.78, 0.0, 15.88], [-3.56, 1.04, 15.88], [-3.56, 3.61, 15.88], [-3.56, 2.58, 17.66], [-1.78, 1.54, 17.66], [-1.78, 4.11, 17.66], [-1.78, 0.0, 19.45], [-3.56, 1.04, 19.45], [-3.56, 3.61, 19.45], [-3.56, 2.56, 21.19], [-1.78, 1.59, 21.12], [-1.81, 4.15, 21.27], [-1.75, 4.85, 23.25], [-3.46, 0.89, 23.04], [-3.58, 3.51, 23.08], [-3.37, 2.25, 24.66], [-1.7, 1.09, 24.88], [-1.75, 3.61, 24.91], [-0.0, 2.05, 7.15], [-12.48, 0.91, 6.81], [-12.48, 3.34, 6.88], [-12.47, 4.68, 8.42], [-14.26, 0.69, 8.66], [-0.0, 3.31, 8.71], [-14.25, 2.52, 10.64], [-12.47, 1.57, 10.63], [-12.48, 4.14, 10.48], [-12.47, 0.0, 12.32], [0.0, 1.04, 12.32], [0.0, 3.61, 12.32], [0.0, 2.58, 14.1], [-12.47, 1.54, 14.1], [-12.47, 4.11, 14.1], [-12.47, 0.0, 15.88], [0.0, 1.04, 15.88], [0.0, 3.61, 15.88], [0.0, 2.58, 17.66], [-12.47, 1.54, 17.66], [-12.47, 4.11, 17.66], [-12.47, 0.0, 19.45], [0.0, 1.04, 19.45], [0.0, 3.61, 19.45], [-14.26, 2.53, 21.16], [-12.47, 1.52, 21.22], [-12.49, 4.1, 21.24], [-12.45, 4.96, 23.1], [-14.24, 0.88, 23.04], [-0.06, 3.46, 23.02], [-14.24, 2.27, 24.68], [-12.47, 1.11, 24.94], [-12.46, 3.6, 24.66], [-1.09, 1.53, 44.96], [-8.08, 3.15, 44.86], [-6.39, 4.7, 44.22], [-2.97, 0.36, 44.22], [-13.85, 0.03, 44.02], [-3.14, 4.23, 43.88], [-11.58, 0.42, 43.55], [-5.71, 3.71, 43.61], [-9.44, 4.74, 43.95], [-10.22, 0.67, 43.76], [-6.35, 2.54, 43.26], [-4.35, 3.79, 43.27], [-12.89, 0.94, 43.71], [-2.18, 3.27, 43.93], [-13.16, 2.26, 43.55], [-9.66, 1.9, 43.61], [-7.68, 0.7, 42.35], [-0.45, 3.77, 42.21], [-11.18, 3.37, 42.28], [-3.9, 1.57, 42.17], [-1.78, 0.16, 40.9], [-12.89, 4.71, 40.83], [-9.39, 4.2, 40.79], [-12.9, 0.9, 40.66], [-7.09, 4.25, 40.51], [-5.01, 0.04, 40.67], [-1.28, 1.38, 40.68], [-5.69, 4.03, 40.53], [-2.04, 2.5, 40.69], [-14.13, 1.64, 40.57], [-8.29, 3.46, 40.55], [-11.82, 1.7, 40.49], [-8.21, 2.12, 40.4], [-5.1, 2.86, 40.3], [-3.15, 4.11, 39.23], [-9.95, 0.88, 39.09], [-6.31, 1.29, 38.94], [-13.1, 3.22, 38.8], [-11.15, 4.5, 37.65], [-8.07, 0.07, 37.61], [-4.46, 0.57, 37.49], [-7.98, 3.89, 37.46], [-2.15, 0.51, 37.44], [-0.01, 4.75, 37.42], [-10.56, 3.31, 37.42], [-0.75, 0.73, 37.38], [-11.28, 2.17, 37.36], [-9.17, 3.09, 37.37], [-3.34, 1.31, 37.34], [-6.85, 3.15, 37.31], [-3.28, 2.64, 37.18], [-0.2, 1.93, 37.15], [-12.47, 0.63, 35.99], [-5.02, 3.86, 35.85], [-1.39, 3.47, 35.71], [-8.19, 1.54, 35.57], [-6.21, 0.25, 34.41], [-3.12, 4.69, 34.38], [-13.81, 4.17, 34.25], [-3.07, 0.87, 34.22], [-11.5, 4.23, 34.18], [-5.66, 1.45, 34.18], [-9.39, 0.0, 34.21], [-10.1, 4.01, 34.14], [-6.39, 2.58, 34.14], [-4.26, 1.66, 34.13], [-12.68, 3.43, 34.1], [-1.95, 1.61, 34.07], [-12.59, 2.1, 33.95], [-9.52, 2.83, 33.91], [-7.56, 4.11, 32.76], [-0.1, 0.88, 32.62], [-10.72, 1.29, 32.47], [-3.26, 3.22, 32.33], [-1.32, 4.45, 31.27], [-12.47, 0.1, 31.11], [-8.81, 0.58, 31.14], [-12.38, 3.92, 30.91], [-6.5, 0.62, 31.1], [-4.41, 4.77, 30.95], [-0.71, 3.28, 31.03], [-5.1, 0.77, 30.88], [-1.36, 2.1, 30.88], [-13.55, 3.1, 31.07], [-7.72, 1.36, 30.93], [-11.3, 3.2, 30.53], [-7.71, 2.69, 30.7], [-4.52, 1.93, 30.51], [-2.43, 0.5, 29.39], [-9.39, 4.22, 29.26], [-5.87, 3.51, 29.33], [-13.07, 1.53, 29.2], [-11.0, 0.67, 28.23], [-7.31, 0.21, 28.24], [-3.87, 4.15, 28.05], [-7.75, 1.39, 27.71], [-1.84, 2.97, 28.14], [-0.15, 4.66, 28.27], [-10.31, 1.71, 27.68], [-0.61, 3.5, 27.71], [-10.87, 2.64, 26.86], [-8.99, 1.91, 28.13], [-3.14, 3.1, 27.6], [-6.96, 2.18, 26.91], [-3.64, 2.12, 26.81], [-14.06, 2.71, 26.92], [-12.42, 4.61, 26.69], [-5.36, 0.25, 26.65]], "largest_force_eV_per_A": 0.02}, "notes_on_the_results": {"warnings": ["Sr₂B₂O₅'s bare levels, and so the dipole, are those of its partly filled plane, and may be far from a real surface's. So may the line-up, where the crystals hardly bond.", "The joined cell has rearranged, moving an atom of O in Sr₂B₂O₅ by 1.3 Å, and another search could end elsewhere."]}, "run_times": ["structure search with the learned potential PET-MAD and D3 (240 atoms): 725 s on 16 vCPUs (AMD EPYC).", "r²SCAN+rVV10 potentials and edges of a bulk crystal in our DFT code, 2 runs (6 to 36 atoms): 4 to 8 s each on 16 vCPUs (AMD EPYC).", "HSE06 band edges of a bulk crystal in our DFT code (6 atoms): 7 s on 16 vCPUs (AMD EPYC).", "HSE06 band edges of a bulk crystal in our DFT code (36 atoms): 28 s on 60 vCPUs (AMD EPYC).", "r²SCAN+rVV10 relaxation of a slab in our DFT code, 3 runs (108 to 240 atoms): 113 to 1,318 s each on 16 vCPUs (AMD EPYC, Intel Xeon).", "r²SCAN+rVV10 single point of a slab in our DFT code, 3 runs (108 to 240 atoms): 53 to 1,194 s each on 16 vCPUs (AMD EPYC, Intel Xeon)."]}